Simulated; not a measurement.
{"property": "how strain changes a point defect's energies", "host": "rock-salt MgO", "formula": "MgO", "defect": "Ti on a site of Mg", "symbol": "Ti_Mg", "method": "Plane-wave PAW DFT, in a supercell of 160 sites with one k-point away from Γ, Gaussian smearing of 0.01 eV and no symmetry, at 0 K and without vibrations, dispersion or spin–orbit coupling. Each charge starts from its own lowest site, structure and spin, which a search of many sites, rebonded shapes and random moves had found in r²SCAN and HSE06, without strain and with an older build. HSE06 relaxed the atoms to 0.005 eV/Å without strain, and to 0.01 at each strain of the series. DD-r²SCAN and r²SCAN each moved the atoms again, without strain. Each method has its own lattice and elastic constants, and its cutoff's middle is 510 eV in HSE06, 570 eV in DD-r²SCAN and 570 eV in r²SCAN. DD-r²SCAN is a dielectric-dependent global hybrid on r²SCAN, whose 33.3% of exact exchange is the inverse of r²SCAN's optical permittivity. G₀W₀ gives only the slope of the host's gap, on r²SCAN's orbitals and lattice and among 6×6×6 k-points. Each relaxed cell was searched for lower electronic states, with an open shell's net spin held. A strained one starts from the unstrained structure and magnetic order, so another form may come lower under strain. Dipoles come from the stress less the perfect supercell's, averaged over the defect's own symmetry. Charged formation energies have Kumagai and Oba's correction, with r²SCAN's static permittivity and its slope in the strain. Their dipoles take the band edge's own slope, in place of the program's estimated offset.", "known_error": "Against measurements, and as a share of their mean size, HSE06 missed the volumes of 12 dopants in Si, Ge, GaAs and diamond by 20% on average, the pressure shifts of 16 levels in Si, Ge, GaAs and InP by 19%, and the traceless dipoles of 6 defects in Si and diamond by 26%, with every clear sign right. Most of those levels' shifts are largely the band's own. No other host was checked, and so no oxide or nitride.", "definitions": "Strain and stress are positive in tension. The conventional cell's a lies along x and its b in the plane of x and y, and tensors are listed as xx, yy, zz, yz, xz and xy. The elastic dipole is minus the formation energy's slope in the strain, with the atoms' chemical potentials fixed. The relaxation volume is that energy's slope in the pressure, where 1 Å³ is 6.24 meV/GPa. It's the crystal's change of volume at a fixed number of sites. An atom's listed neighbours are only its nearest, and may leave out bonds that are over about a tenth longer. A charged defect's values depend on where its electrons go, and have the Fermi level tied to the valence band's top unless they name the conduction band. Where a strain splits either edge, dipoles and slopes take its mean, while the series takes the highest valence state and the lowest conduction one. Under biaxial strain the crystal is a film on the named plane with a free face, and under uniaxial stress a bar along the named direction with free sides, both by linear elasticity. Slopes are for the printed orientation under each equivalent plane or direction. The series takes at each sign the one that lowers the energy most, as if the defect could turn. Each charge is oriented and turned by itself, so the difference of two charges' printed slopes needn't be a level's.", "notes": ["All the methods share a supercell and k-point that needn't have the host's symmetry. Where an unpaired electron has nearly equal orbitals to choose from, that can pick one or turn the dipole.", "At some strains the program doubted the state or energy of the charge 0 (changed_orbitals)."], "host_crystal": {"space_group": "Fm-3m", "a_b_c_Å": {"HSE06": [4.202, 4.202, 4.202], "DD-r²SCAN": [4.166, 4.166, 4.166], "r²SCAN": [4.204, 4.204, 4.204]}, "volume_per_atom_Å3": {"HSE06": 9.27, "DD-r²SCAN": 9.04, "r²SCAN": 9.29}, "bulk_modulus_GPa": {"HSE06": 167, "DD-r²SCAN": 181, "r²SCAN": 167}, "elastic_constants_in_HSE06_GPa": {"C11": 306, "C12": 97, "C44": 155}, "band_gap_eV": {"HSE06": 6.55, "DD-r²SCAN": 8.94, "r²SCAN": 5.69}, "gap_under_pressure_meV_per_GPa": {"HSE06": 64.5, "DD-r²SCAN": 64.7, "r²SCAN": 61.2, "G₀W₀": 73.0}, "dipole_to_add_per_unit_charge_for_the_conduction_band_in_HSE06_eV": [10.8, 10.8, 10.8, 0.0, 0.0, 0.0]}, "states": [{"charge": 2, "net_spin_μB": 0, "structure_in_HSE06": {"point_group_within_0.1_Å": "m-3m", "in_words": "One Ti has 6 O at 1.97 to 1.98 Å, and lies on a site of Mg, which in the perfect crystal has 6 neighbours at a mean 2.10 Å.", "nearest_atoms_Å": ["Ti 0.00 0.00 0.00", "O -1.97 0.00 0.00", "O 0.00 1.97 0.00", "O 0.00 0.00 -1.97", "O 0.00 0.00 1.97", "O 0.00 -1.98 0.00", "O 1.97 0.00 0.00"]}, "Bader_charges_and_volumes_in_HSE06": "Ti +2.40 e and 6.6 Å³; the perfect host's Mg +1.74 e and 4.5 Å³; the perfect host's O -1.74 e and 14.1 Å³", "elastic_dipole_eV": {"HSE06": [3.0, 3.0, 3.0, 0.0, 0.0, 0.0], "DD-r²SCAN": [3.2, 3.2, 3.2, 0.0, 0.0, 0.0], "r²SCAN": [3.5, 3.5, 3.5, 0.0, 0.0, 0.0]}, "relaxation_volume_Å3": {"HSE06": 2.9, "DD-r²SCAN": 2.9, "r²SCAN": 3.3}, "relaxation_volume_with_the_Fermi_level_at_the_conduction_band_Å3": {"HSE06": 23.5, "DD-r²SCAN": 23.6, "r²SCAN": 22.9}, "slopes_of_the_formation_energy": {"meV_per_%_of_biaxial_strain": {"(0 0 1), (0 1 0), (1 0 0)": {"HSE06": -41, "DD-r²SCAN": -45, "r²SCAN": -48}}, "meV_per_%_of_strain_under_uniaxial_stress": {"[1 1 0], [1 -1 0], [1 0 -1], [0 1 1], [1 0 1], [0 1 -1]": {"HSE06": -19, "DD-r²SCAN": -21, "r²SCAN": -23}}}}, {"charge": 1, "net_spin_μB": 1, "structure_in_HSE06": {"point_group_within_0.04_Å": "4/mmm", "in_words": "One Ti has 6 O at 2.01 to 2.09 Å, and lies on a site of Mg, which in the perfect crystal has 6 neighbours at a mean 2.10 Å. The largest moments, in μB, are 0.85 on Ti.", "nearest_atoms_Å": ["Ti 0.00 0.00 0.00", "O 0.00 2.01 0.00", "O 0.00 -2.01 0.00", "O -2.09 0.00 0.00", "O 0.00 0.00 -2.09", "O 0.00 0.00 2.09", "O 2.09 0.00 0.00"]}, "Bader_charges_and_volumes_in_HSE06": "Ti +2.02 e and 7.8 Å³", "elastic_dipole_eV": {"HSE06": [2.8, 0.9, 2.8, 0.0, 0.0, 0.0], "DD-r²SCAN": [3.3, 1.4, 3.3, 0.0, 0.0, 0.0], "r²SCAN": [3.1, 1.1, 3.1, 0.0, 0.0, 0.0]}, "relaxation_volume_Å3": {"HSE06": 2.1, "DD-r²SCAN": 2.4, "r²SCAN": 2.3}, "relaxation_volume_with_the_Fermi_level_at_the_conduction_band_Å3": {"HSE06": 12.4, "DD-r²SCAN": 12.7, "r²SCAN": 12.1}, "slopes_of_the_formation_energy": {"meV_per_%_of_biaxial_strain": {"(0 0 1), (1 0 0)": {"HSE06": -19, "DD-r²SCAN": -27, "r²SCAN": -22}, "(0 1 0)": {"HSE06": -49, "DD-r²SCAN": -58, "r²SCAN": -55}}, "meV_per_%_of_strain_under_uniaxial_stress": {"[1 1 0], [1 -1 0], [0 1 1], [0 1 -1]": {"HSE06": -9, "DD-r²SCAN": -13, "r²SCAN": -11}, "[1 0 -1], [1 0 1]": {"HSE06": -23, "DD-r²SCAN": -27, "r²SCAN": -26}}}}, {"charge": 0, "net_spin_μB": 2, "structure_in_HSE06": {"point_group_within_0.04_Å": "m-3m", "in_words": "One Ti has 6 O at 2.16 Å and 12 Mg at 2.98 to 2.99 Å, and lies on a site of Mg, which in the perfect crystal has 6 neighbours at a mean 2.10 Å. The largest moments, in μB, are 1.60 on Ti.", "nearest_atoms_Å": ["Ti 0.00 0.00 0.00", "O -2.16 0.01 0.01", "O -0.01 2.16 0.01", "O -0.01 0.01 2.16", "O 0.01 -0.01 -2.16", "O 0.01 -2.16 -0.01", "O 2.16 -0.01 -0.01", "Mg -2.11 0.00 -2.11", "Mg 0.00 2.11 -2.11", "Mg -2.11 -2.11 0.00", "Mg 0.00 -2.11 2.11", "Mg 2.11 2.11 0.00", "Mg 2.11 0.00 2.11", "Mg -2.11 2.11 0.00", "Mg -2.11 0.00 2.11", "Mg 0.00 2.11 2.11", "Mg 0.00 -2.11 -2.11", "Mg 2.11 0.00 -2.11", "Mg 2.11 -2.11 0.00"]}, "Bader_charges_and_volumes_in_HSE06": "Ti +1.51 e and 9.5 Å³", "elastic_dipole_eV": {"HSE06": [3.9, 3.9, 3.9, 0.0, 0.0, 0.0], "DD-r²SCAN": [4.7, 4.7, 4.7, 0.0, 0.0, 0.0], "r²SCAN": [3.9, 3.9, 3.9, 0.0, 0.0, 0.0]}, "relaxation_volume_Å3": {"HSE06": 3.7, "DD-r²SCAN": 4.2, "r²SCAN": 3.8}, "slopes_of_the_formation_energy": {"meV_per_%_of_biaxial_strain": {"(0 0 1), (0 1 0), (1 0 0)": {"HSE06": -53, "DD-r²SCAN": -66, "r²SCAN": -54}}, "meV_per_%_of_strain_under_uniaxial_stress": {"[1 1 0], [1 -1 0], [1 0 -1], [0 1 1], [1 0 1], [0 1 -1]": {"HSE06": -25, "DD-r²SCAN": -31, "r²SCAN": -26}}}}], "levels": [{"transition": "(+2/+1)", "above_the_valence_band_eV": {"HSE06": 3.07, "DD-r²SCAN": 3.83, "r²SCAN": 2.6}, "growth_of_its_distance_from_the_valence_band_meV_per_GPa": {"HSE06": -5, "DD-r²SCAN": -3, "r²SCAN": -6}, "growth_of_its_distance_from_the_conduction_band_meV_per_GPa": {"HSE06": 70, "DD-r²SCAN": 68, "r²SCAN": 68}}, {"transition": "(+1/0)", "above_the_valence_band_eV": {"HSE06": 4.95, "DD-r²SCAN": 5.94, "r²SCAN": 4.23}, "growth_of_its_distance_from_the_valence_band_meV_per_GPa": {"HSE06": 10, "DD-r²SCAN": 11, "r²SCAN": 9}, "growth_of_its_distance_from_the_conduction_band_meV_per_GPa": {"HSE06": 54, "DD-r²SCAN": 53, "r²SCAN": 52}}], "agreement_of_the_methods": "Each of the defect's volumes and slopes has 3 methods. Of the 17 that aren't close to zero, they agree on every sign, and their range is a median 14% of the largest size. They agree on the order of the charges' volumes.", "series_in_HSE06": {"hydrostatic_pressure": {"volume_change_%": [-1.5, 0.0, 1.5], "pressure_GPa": [2.59, 0.0, -2.42], "band_gap_eV": [6.718, 6.554, 6.395], "charge_+2": {"change_in_formation_energy_meV": [47, 0, -45], "the_same_at_the_conduction_band_meV": [374, 0, -363], "mean_distance_from_Ti_to_its_6_nearest_O_Å": [1.969, 1.974, 1.979]}, "charge_+1": {"change_in_formation_energy_meV": [34, 0, -31], "the_same_at_the_conduction_band_meV": [197, 0, -190], "mean_distance_from_Ti_to_its_6_nearest_O_Å": [2.057, 2.064, 2.071]}, "charge_0": {"change_in_formation_energy_meV": [60, 0, -57], "mean_distance_from_Ti_to_its_6_nearest_O_Å": [2.148, 2.158, 2.168]}, "(+2/+1)_above_the_valence_band_eV": [3.062, 3.074, 3.088], "(+1/0)_above_the_valence_band_eV": [4.974, 4.948, 4.922]}, "biaxial_strain_on_(0 0 1)_unless_another_is_named": {"strain_%": [-2.0, -1.0, 0.0, 1.0, 2.0], "stress_GPa": [-7.76, -3.63, 0.0, 3.2, 6.02], "volume_change_per_unit_strain": 1.36, "band_gap_eV": [6.792, 6.671, 6.554, 6.392, 6.232], "rise_of_the_valence_top_beyond_its_mean_slope_meV": [51, 29, 0, 15, 28], "charge_+2": {"change_in_formation_energy_meV": [178, 96, 0, -14, -36], "the_same_at_the_conduction_band_meV": [653, 330, 0, -339, -681], "mean_distance_from_Ti_to_its_6_nearest_O_Å": [1.964, 1.969, 1.974, 1.979, 1.982]}, "charge_+1": {"plane": ["(0 0 1)", "(0 0 1)", null, "(0 1 0)", "(0 1 0)"], "change_in_formation_energy_meV": [102, 51, 0, -32, -62], "the_same_at_the_conduction_band_meV": [339, 168, 0, -194, -385], "mean_distance_from_Ti_to_its_6_nearest_O_Å": [2.051, 2.058, 2.064, 2.072, 2.08]}, "charge_0": {"change_in_formation_energy_meV": [87, 42, 0, -54, -103], "mean_distance_from_Ti_to_its_6_nearest_O_Å": [2.14, 2.149, 2.158, 2.167, 2.176]}, "(+2/+1)_above_the_valence_band_eV": [2.998, 3.029, 3.074, 3.057, 3.049], "(+1/0)_above_the_valence_band_eV": [4.933, 4.938, 4.948, 4.926, 4.907]}, "uniaxial_stress_along_[1 1 0]_unless_another_is_named": {"strain_%": [-1.0, 0.0, 1.0], "stress_GPa": [-3.36, 0.0, 3.15], "volume_change_per_unit_strain": 0.65, "band_gap_eV": [6.59, 6.554, 6.438], "rise_of_the_valence_top_beyond_its_mean_slope_meV": [33, 0, 45], "charge_+2": {"change_in_formation_energy_meV": [84, 0, 70], "the_same_at_the_conduction_band_meV": [156, 0, -163], "mean_distance_from_Ti_to_its_6_nearest_O_Å": [1.972, 1.974, 1.976]}, "charge_+1": {"direction": ["[1 1 0]", null, "[1 0 -1]"], "change_in_formation_energy_meV": [42, 0, 22], "the_same_at_the_conduction_band_meV": [78, 0, -94], "mean_distance_from_Ti_to_its_6_nearest_O_Å": [2.061, 2.064, 2.068]}, "charge_0": {"change_in_formation_energy_meV": [23, 0, -25], "mean_distance_from_Ti_to_its_6_nearest_O_Å": [2.153, 2.158, 2.162]}, "(+2/+1)_above_the_valence_band_eV": [3.032, 3.074, 3.026], "(+1/0)_above_the_valence_band_eV": [4.928, 4.948, 4.901]}}, "run_times": ["HSE06 relaxation and search for lower states of the perfect supercell, in the DFT code (160 atoms): 27 s on one H100.", "HSE06 relaxation and search for lower states, in the DFT code, 3 runs (160 atoms): 26 to 114 s each on one H200.", "HSE06 relaxations and searches for lower states under strain of the perfect supercell, in the DFT code (160 atoms): 40 s on one H100.", "HSE06 relaxations and searches for lower states under strain of the perfect supercell, in the DFT code, 4 runs (160 atoms): 38 to 82 s each on one H200.", "HSE06 relaxations and searches for lower states under strain, in the DFT code, 3 runs (160 atoms): 155 to 490 s each on one H200.", "DD-r²SCAN relaxation and search for lower states of the perfect supercell, in the DFT code (160 atoms): 33 s on one H200.", "DD-r²SCAN relaxation and search for lower states, in the DFT code, 3 runs (160 atoms): 50 to 111 s each on one H200.", "r²SCAN relaxation and search for lower states of the perfect supercell, in the DFT code (160 atoms): 104 s on 8 vCPUs (AMD EPYC).", "r²SCAN relaxation and search for lower states, in the DFT code, 3 runs (160 atoms): 213 to 650 s each on 8 vCPUs (AMD EPYC)."]}